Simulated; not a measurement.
{"solid": "Pd3B", "about": "A crystal that was calculated as a possible film or rival in conductors' atomic layer deposition. It may be unstable, or no solid at these temperatures. It was relaxed from a database's structure, with no shaking. No other forms were searched, so this needn't be the lowest or the usual one.", "method": "Plane-wave PAW DFT, with no Hubbard U or spin–orbit coupling. rev-vdW-DF2 made the structures, and the other functionals are single points on those. Each energy had a search for lower electronic states, and is extrapolated to no smearing. optB88-vdW is close kin to rev-vdW-DF2, so their agreement shows little, and RPBE has no dispersion, which leaves layered and molecular crystals strained or unbound. Every functional's thermal terms come from rev-vdW-DF2's harmonic phonons (by phonopy), at a fixed volume, with no electronic, magnetic or configurational entropy. Melting, sublimation and other changes of phase are ignored.", "lab_check": "This sort of solid hasn't been checked against measurements here.", "formation_in_eV_an_atom": {"from": "solid Pd and α-boron", "static_energy": {"rev-vdW-DF2": -0.259, "r²SCAN+rVV10": -0.27, "optB88-vdW": -0.229, "RPBE": -0.26}, "agreement_on_that": "The methods agree on the sign, and range over 0.04 eV an atom, or 16% of their mean.", "enthalpy_at_298_K": {"rev-vdW-DF2": -0.269, "r²SCAN+rVV10": -0.28, "optB88-vdW": -0.24, "RPBE": -0.27}, "free_energy_at_200_°C": {"rev-vdW-DF2": -0.28, "r²SCAN+rVV10": -0.291, "optB88-vdW": -0.251, "RPBE": -0.281}, "free_energy_at_300_°C": {"rev-vdW-DF2": -0.283, "r²SCAN+rVV10": -0.294, "optB88-vdW": -0.254, "RPBE": -0.284}, "free_energy_at_400_°C": {"rev-vdW-DF2": -0.287, "r²SCAN+rVV10": -0.297, "optB88-vdW": -0.257, "RPBE": -0.287}}, "in_rev-vdW-DF2": {"space_group": "Pnma (62)", "volume_in_Å³_an_atom": 12.76, "shortest_distances_in_Å": {"B–B": 3.284, "B–Pd": 2.149, "Pd–Pd": 2.732}, "structure": {"cell": {"a_Å": 5.487, "b_Å": 7.642, "c_Å": 4.87, "alpha": 90.0, "beta": 90.0, "gamma": 90.0}, "fractional_positions": "B 0.1115 0.7500 0.5648; B 0.3885 0.2500 0.0648; B 0.6115 0.7500 0.9352; B 0.8885 0.2500 0.4352; Pd 0.8199 0.9287 0.6748; Pd 0.6801 0.0713 0.1748; Pd 0.3199 0.5713 0.8252; Pd 0.1801 0.4287 0.3252; Pd 0.0383 0.2500 0.8428; Pd 0.4617 0.7500 0.3428; Pd 0.5383 0.2500 0.6572; Pd 0.9617 0.7500 0.1572; Pd 0.8199 0.5713 0.6748; Pd 0.6801 0.4287 0.1748; Pd 0.3199 0.9287 0.8252; Pd 0.1801 0.0713 0.3252"}, "phonons": {"atoms_in_the_supercell": 64, "highest_in_cm⁻¹_with_no_LO–TO_splitting": 532, "zero_point_energy_in_eV_an_atom": 0.039, "entropy_at_298_K_in_J/K_a_mole_of_formula_units": 122.4}}, "doubts": ["All four functionals make solid Pd a weak ferromagnet, which the real metal isn't. The energies of formation count from that state."], "run_times": ["rev-vdW-DF2 relaxation of a crystal (16 atoms): 14 s on 16 vCPUs (AMD EPYC).", "rev-vdW-DF2 single point, with a search for lower electronic states (16 atoms): 121 s on 16 vCPUs (Intel Xeon).", "r²SCAN+rVV10 single point, with a search for lower electronic states (16 atoms): 74 s on 16 vCPUs (Intel Xeon).", "optB88-vdW single point, with a search for lower electronic states (16 atoms): 72 s on 16 vCPUs (Intel Xeon).", "RPBE single point, with a search for lower electronic states (16 atoms): 38 s on 16 vCPUs (Intel Xeon).", "rev-vdW-DF2 forces for phonopy's finite displacements, in the DFT code (64 atoms): 395 s on 16 vCPUs (Intel Xeon)."]}